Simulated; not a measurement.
{"reaction": "Ti(CH3O)I3 + CH3OH → Ti(CH3O)2I2 + HI", "what": "Protolysis in the gas: the CH3O of CH3OH takes the place of I on Ti, and that leaves with its H.", "about": "One reaction of two uncharged molecules in the gas. The first is a precursor for atomic layer or chemical vapour deposition, a fragment of one or the product of its earlier exchanges, and the other a co-reactant, etchant, by-product or radical that it may meet. Such reactions run where doses overlap, and are only analogues of those on a surface. The reaction was listed by rule, so the same pair may react faster in another way, and its molecules may never have been made. Each is taken as a monomer, though some, such as BH3 and many of Al's, dimerise. Formulas show which atoms are joined, and no multiple bonds.", "method": {"program": "PySCF 2.15.1, in Gaussian basis sets with density fitting. Elements beyond Kr have scalar-relativistic core potentials, and lighter ones no relativity.", "search": "The learned potential OrbMol-v2 searched each molecule's shapes, conformers and spins. It sought the path from random guesses with the bonds half made, and by drawing the free molecules together, and followed each saddle down on both sides. Isomers of one complex are taken to interconvert freely.", "structures": "The lowest few forms of each molecule and the lowest path's saddles were relaxed in ωB97X-D3(BJ), in def2-TZVP with def2-SVP on C and H. So were that path's intermediates, and the reactants' complex and the deepest one where the potential binds them by over 34 kJ/mol, in one whole spin. That functional also gave the harmonic vibrations (by finite differences), the dipoles, the Mayer bond orders and the Hirshfeld charges, whose free atoms are spherical, spin-restricted Hartree–Fock ones.", "energies": "Single points on those structures in def2-TZVPD, with no counterpoise correction. ωB97M-V is the main method, and each molecule has the spin that is lowest in it. Open shells are unrestricted, and so is a singlet saddle, pair's complex or molecule with a partly filled d shell, where ωB97X-D3(BJ) finds that lower. Those states were tested for stability only in that functional, from which the others start. The d⁰ molecules of Cr, Ru and Os were tested too, unless a doubt says otherwise, but are taken as open shells only where all four functionals prefer that by 8 kJ/mol or more, since exact exchange favours it. Other singlet molecules are restricted and untested. r²SCAN has no exact exchange, and usually puts barriers too low. Spin–orbit coupling is left out, but for the levels of free O, OH and halogen atoms, which are from separate first-order PBE0 runs in our DFT code.", "CCSD(T)": "On restricted Hartree–Fock orbitals with a frozen core, in def2-TZVPP, plus MP2's change on going to def2-QZVPP. It isn't extrapolated to a complete basis. Transition metals' outer s and p shells, and the d shells of Ga to Br and In to I, are correlated in these valence bases with no counterpoise correction, which overbinds their saddles and complexes (by up to 26 kJ/mol, or 39%, in a few tests in MP2).", "thermal_terms": "Ideal gases at 1 bar, of rigid rotors with unscaled harmonic vibrations, each in one conformer. The entropy of modes under about 100 cm⁻¹ is damped by Grimme's formula. All the methods share these terms.", "rates": "Transition-state theory from the free reactants over each saddle, with Eckart's tunnelling. That is in series with their meeting, as hard spheres 5 Å across, and with the products' parting, by detailed balance with such a meeting (or for a single product, with its falling apart at kT/h). They're forward rates, in the limit of high pressure, with any complex in a steady state. An error of 10 kJ/mol changes one eightfold at 300 °C. The shared entropies' error can be tenfold too, and isn't in the spread."}, "known_errors": ["Against measurements on small molecules, ωB97M-V missed three of our five marks. Its reaction enthalpies are off by 7 kJ/mol on average (8%) in 27 cases with no transition metal, which passed, and by 20 (24%) in 14 with one, which missed. Its 16 rates of abstraction are off threefold on average, which passed. Its 12 other rates are off twentyfold, and their changes between like cases by 106%, which missed. The worst are its only two of transition metals: Ti(NMe2)4 with NH3 is ten million times too slow, for no known reason, and Fe(CO)4 with H2, which changes spin, 20,000 times too fast. Its 20 activation energies are off by 7 kJ/mol (42%), which missed. In that order CCSD(T), which lacks that Ti case, is off by 6%, 16%, elevenfold, eightfold and 21%. Four more cases have no calculated rate. Nearly all the rates are of silanes and germanes, and none is of Mo, W, Ru, Rh or Ir, nor of an exchange between centres, a silylation, an addition to an oxo or a transfer of O.", "In 47 random cases with a rate, most of them small, a separate search from other random starts gave one over ten times higher in 1 (2%), by 300,000 times, and over ten times lower in 2.", "DFT refines only the potential's lowest saddle for a stage, unless that fails. "], "molecules": {"Ti(CH3O)I3": {"spin": "singlet", "reacting_bonds": ["Ti–I 2.52 Å, order 1.20"], "dipole_D": 3.59, "symmetry_number": 3}, "CH3OH": {"spin": "singlet", "reacting_bonds": ["H–O 0.96 Å, order 0.98"], "dipole_D": 1.78, "symmetry_number": 1}, "Ti(CH3O)2I2": {"spin": "singlet", "reacting_bonds": ["Ti–O 1.73 Å, order 1.13"], "dipole_D": 4.48, "symmetry_number": 1}, "HI": {"spin": "singlet", "reacting_bonds": ["H–I 1.61 Å, order 0.99"], "dipole_D": 0.51, "symmetry_number": 1}}, "reaction_enthalpy_at_298_K_kJ_mol": {"ωB97M-V": -20.1, "PW6B95-D3(BJ)": -5.9, "PBE0-D3(BJ)": -6.3, "r²SCAN-D4": -13.0, "CCSD(T)": -6.4, "range": "14.2 kJ/mol, 137% of their mean size", "signs": "agree"}, "of_which_zero_point_kJ_mol": -12.7, "reaction_entropy_at_298_K_J_mol_K": -1.6, "ωB97M-V_reaction_free_energy_at_1_bar_kJ_mol": {"100 °C": -19.2, "200 °C": -18.8, "300 °C": -18.4, "400 °C": -18.0}, "paths": [{"whole_spin": "singlet", "tries": 176, "path": "The lowest found. A lower one may exist.", "stages": [{"saddle_between": "the reactants' complex and the products' complex, by descents in DFT", "imaginary_mode_cm-1": "578i", "enthalpy_over_the_free_reactants_at_298_K_kJ_mol": {"ωB97M-V": 7.5, "PW6B95-D3(BJ)": 15.3, "PBE0-D3(BJ)": 4.5, "r²SCAN-D4": -2.4, "range": "17.7 kJ/mol, of values near zero", "signs": "differ"}, "of_which_zero_point_kJ_mol": -11.0, "entropy_at_298_K_J_mol_K": -155.2, "parting": ["Ti–I 3.62 Å, order 0.20", "H–O 1.19 Å, order 0.42"], "forming": ["Ti–O 1.89 Å, order 0.69", "H–I 1.89 Å, order 0.59"], "charge_on_the_first_reactants_atoms_e": -0.12, "structure_Å": "Ti 0.00 0.00 0.00; C 0.62 -2.85 1.01; H 0.29 -3.45 0.15; H 1.71 -2.90 1.12; H 0.12 -3.19 1.93; O 0.25 -1.50 0.77; I 1.99 0.72 -1.35; I -0.76 -2.45 -2.56; I -0.36 1.77 1.77; C -2.13 1.18 -1.78; H -1.91 2.11 -1.23; H -1.70 1.21 -2.78; H -3.22 1.04 -1.84; O -1.57 0.07 -1.06; H -1.47 -0.91 -1.72"}], "lowest_complexes_found": [{"what": "the reactants' complex", "enthalpy_over_the_free_reactants_at_298_K_kJ_mol": {"ωB97M-V": -61.2, "PW6B95-D3(BJ)": -56.4, "PBE0-D3(BJ)": -55.4, "r²SCAN-D4": -54.7, "range": "6.5 kJ/mol, 11% of their mean size", "signs": "agree"}, "entropy_at_298_K_J_mol_K": -156.0, "parting": ["Ti–I 2.62 Å, order 0.97", "H–O 0.97 Å, order 0.93"], "forming": ["Ti–O 2.19 Å, order 0.33", "H–I 2.72 Å, order 0.04"], "charge_on_the_first_reactants_atoms_e": -0.19}]}], "rates": {"°C": [100, 200, 300, 400], "log10_rate_constant_cm3_per_molecule_and_s": {"ωB97M-V": [-15.6, -15.3, -15.1, -14.9], "PW6B95-D3(BJ)": [-16.7, -16.1, -15.8, -15.5], "PBE0-D3(BJ)": [-15.1, -14.9, -14.8, -14.6], "r²SCAN-D4": [-14.3, -14.2, -14.2, -14.1], "range": [2.4, 1.9, 1.6, 1.4]}, "ωB97M-V_log10_chance_per_collision": [-6.2, -5.9, -5.8, -5.6], "ωB97M-V_limited_at_300_°C_by": "a saddle", "ωB97M-V_tunnelling_factor_at_the_highest_saddle": [1.3, 1.2, 1.1, 1.1]}, "run_times": ["search over shapes, conformers and spins, with the learned potential OrbMol-v2, 4 runs (2 to 13 atoms): 7 to 42 s each on 4 vCPUs (AMD EPYC, Intel Xeon).", "ωB97X-D3(BJ) relaxations and vibrations, and single points in four functionals, in PySCF, 2 runs (9 to 13 atoms): 904 to 1,057 s each on 8 vCPUs (AMD EPYC, Intel Xeon).", "ωB97X-D3(BJ) relaxations and vibrations, and single points in four functionals, in PySCF, 2 runs (2 to 6 atoms): 11 to 31 s each on 4 vCPUs (AMD EPYC).", "search for a reaction's path, with the learned potential OrbMol-v2, 2 runs (15 atoms): 267 to 398 s each on 16 vCPUs (AMD EPYC, Intel Xeon).", "ωB97X-D3(BJ) saddle search and vibrations, and single points in four functionals, in PySCF (15 atoms): 3,142 s on 16 vCPUs (AMD EPYC).", "ωB97X-D3(BJ) relaxation of a complex, its vibrations, and single points in four functionals, in PySCF (15 atoms): 1,685 s on 16 vCPUs (AMD EPYC).", "CCSD(T) in a triple-zeta basis, and MP2 in that and a quadruple-zeta one, in PySCF (9 atoms): 3,656 s on 16 vCPUs (AMD EPYC).", "CCSD(T) in a triple-zeta basis, and MP2 in that and a quadruple-zeta one, in PySCF, 2 runs (2 to 6 atoms): 5 to 21 s each on 4 vCPUs (AMD EPYC).", "CCSD(T) in a triple-zeta basis, and MP2 in that and a quadruple-zeta one, in PySCF (13 atoms): 4,258 s on 32 vCPUs (Intel Xeon)."]}